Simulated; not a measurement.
{"material": "I4/mmm MoSi₂(101) on Pbca ZnAs(001)", "family": "metals on semiconductors and insulators", "design": {"substrate": "ZnAs", "film": "MoSi2", "fit": 1}, "method": "One abrupt interface between two stoichiometric slabs in vacuum, at 0 K, with the film strained to the substrate. Indices are on the axes of each space group's standard setting. Each crystal was relaxed beforehand in r²SCAN+rVV10 in VASP. The learned potential PET-MAD ranked its faces and endings, and with D3 chose the arrangement, and but for magnetic metals and some other magnets set the film's thinning and inner displacements and each slab's far face, which DFT holds as they are. r²SCAN+rVV10 in our DFT code (PAW, 480 eV, dipole correction) relaxed up to 6 Å on each side of the interface, and the same atoms of each slab alone, for up to three pairs of endings. The values are those of the pair with the highest work of separation less the cost of its two cuts, which is the potential's less what the bare slabs gain in DFT. Band edges are those of the unstrained bulk crystals in HSE06, plus any spin–orbit shift, lined up by the atoms' potentials in each slab's middle, and followed to the interface along any field there. The spin–orbit shifts of ZnAs are from r²SCAN in VASP.", "check_against_measurements": {"summary": "The barriers were compared with published measurements on 249 pairs, whatever face was measured and with a pair's two barriers related by its measured gap, and were 0.45 eV off for electrons and 0.53 for holes (root mean square), with the largest misses on wide gaps. Their differences between two substrates under one metal beat predicting none, though for electrons only narrowly without the gaps of over 5 eV, but those between two metals on one substrate didn't: they were 0.44 eV off against 0.38, though 70% of those measured at 0.2 eV or more had the right sign. The works were compared with those of 62 pairs, mostly from liquid drops on ceramics or glass and then raised by 28% (the median by which the solid metals' calculated surface energies exceed their liquids' measured surface tensions), and were 0.76 J/m² too high on average, most of all on nitrides, SiC and diamond, and their differences were worse than predicting none (1.04 against 0.54 J/m²). The dipole is unchecked. Where two metals' barriers were calculated to differ by 0.65 eV or more, the measured difference was typically a third of that, so a ranking of metals is the calculation's, and may not hold in real contacts. The 25 electron barriers that were calculated at 0.6 eV or less, with 1.5 eV or more for holes, were 0.5 eV too low on average. About a fifth of the library was added after this comparison: most of its magnets, ordered alloys and semimetals, every crystal of over 24 atoms, and those with Pr, Nd or a noble gas. Eleven electron barriers with those metals, seven of them Cr's, were then 0.77 eV off, or 0.43 without Cr on BN, which was 2.2 eV too low. Three more were stopped unfinished.", "properties": {"electron barrier": {"bar": "missed, with an error in a change of substrate of 0.63 eV, against a bar of 0.40 and 1.31 for predicting no change", "least_change_taken_as_resolved": "0.65 eV"}, "hole barrier": {"bar": "missed, with an error in a change of substrate of 0.80 eV, against a bar of 0.40 and 1.71 for predicting no change", "least_change_taken_as_resolved": "0.8 eV"}}, "failed": {"a barrier's change between two metals on one substrate": "an error of 0.44 eV, against a bar of 0.40 and 0.38 for predicting no change", "work of separation": "an error in a change of 1.04 J/m², against a bar of 0.45 and 0.54 for predicting no change"}}, "known_limit": "Against measurements of liquid metals on crystals with a gap, this method's works of separation did worse than predicting no change. They are those of ideal, clean faces, and can be many times the measured ones, above all on diamond, SiC and nitrides.", "warnings": ["Nothing tests how far the two crystals would react in time, or whether this interface could be grown. Other faces, endings or oxygen contents can give very different values."], "caution": "Some of these results are doubtful; see the notes after them.", "substrate": {"formula": "ZnAs", "space_group": "Pbca", "lattice_lengths_A": [5.661, 7.215, 7.531], "face": "(001)", "cells_in_the_ending": 1, "outer_planes_before_relaxing": "Zn₂As₂, Zn₂As₂ at 1.9 Å", "on_the_relaxed_bare_face": "each element's outermost atom lies at a depth of 0.0 Å for As and 0.6 Å for Zn", "hse06_gap_eV": 0.91, "r2scan_rvv10_gap_without_spin_orbit_coupling_eV": 0.78, "spin_orbit_coupling_included": true, "bare_ionisation_energy_eV": 4.84, "bare_electron_affinity_eV": 3.94}, "film": {"formula": "MoSi2", "space_group": "I4/mmm", "lattice_lengths_A": [3.198, 3.198, 7.817], "face": "(101)", "cells_in_the_ending": 1, "outer_planes_before_relaxing": "Si, Mo at 1.0 Å, Si at 2.0 Å, Si at 3.0 Å", "on_the_relaxed_bare_face": "each element's outermost atom lies at a depth of 0.0 Å for Si and 0.9 Å for Mo", "note": "The lattice lengths are the unstrained crystal's, and the bare levels the strained film's.", "bare_work_function_eV": 5.13}, "fit": "9 cells of MoSi₂(101) on 3 of ZnAs(001), with [1-5-1] along [110], in 122.5 Å² and 252 atoms; the film is strained by +2.2% and −1.3% in the plane and −0.3% along its normal", "values": {"electron_barrier_eV": 0.63, "hole_barrier_eV": 0.27, "work_of_separation_J_per_m2": 1.65, "shortest_distance_across_A": 2.41, "interface_dipole_eV": 0.56}, "standard_errors": {}, "definitions": {"electron_barrier_eV": "The substrate's conduction edge less the Fermi level.", "hole_barrier_eV": "The Fermi level less the substrate's valence edge.", "work_of_separation_J_per_m2": "The energy to part the interface into two relaxed slabs, with the film still strained.", "shortest_distance_across_A": "The shortest distance between an atom of the substrate and one of the film.", "interface_dipole_eV": "How far joining raises the film's levels against the substrate's, from where a common vacuum level puts them."}, "search": ["the learned potential PET-MAD, with D3's dispersion, relaxed 32 placings, and has a work of separation of 1.83 J/m² for this one", "ZnAs ends, before relaxing and in one cell of its face, in Zn₂As₂, Zn₂As₂ at 1.9 Å", "MoSi₂ ends, before relaxing and in one cell of its face, in Si, Mo at 1.0 Å, Si at 2.0 Å, Si at 3.0 Å"], "other_endings": [], "bonding": "shortest distance across 2.41 Å (Si–As, the film's atom first); contacts within 1.17 times their covalent radii and 0.7 Å of both atoms' shortest: Si–As 4.9 per nm² at 2.41–2.61 Å, Si–Zn 6.5 per nm² at 2.42–2.67 Å, Mo–Zn 4.9 per nm² at 2.56–2.91 Å, Mo–As 2.4 per nm² at 2.72–2.89 Å", "structure": {"cell_A": [[5.661, 7.215, 0.0], [-11.322, 7.215, 0.0], [0.0, 0.0, 46.08]], "symbols": "Zn Zn As As As As Zn Zn Zn Zn As As As As Zn Zn Zn Zn As As As As Zn Zn Zn Zn As As As As Zn Zn Zn Zn As As As As Zn Zn Zn Zn As As As As Zn Zn Zn Zn As As As As Zn Zn Zn Zn As As As As Zn Zn Zn Zn As As As As Zn Zn Zn Zn As As As As Zn Zn Zn Zn As As As As Zn Zn Zn Zn As As As As Zn Zn Zn Zn As As As As Zn Zn Zn Zn As As As As Zn Zn Zn Zn As As As As Zn Zn Zn Zn As As As As Zn Zn Zn Zn As As As As Zn Zn Zn Zn As As As As Zn Zn Si Mo Si Si Mo Si Si Mo Si Si Mo Si Si Mo Si Si Mo Si Si Mo Si Si Mo Si Si Mo Si Si Mo Si Si Mo Si Si Mo Si Si Mo Si Si Mo Si Si Mo Si Si Mo Si Si Mo Si Si Mo Si Si Mo Si Si Mo Si Si Mo Si Si Mo Si Si Mo Si Si Mo Si Si Mo Si Si Mo Si Si Mo Si Si Mo Si Si Mo Si Si Mo Si Si Mo Si Si Mo Si Si Mo Si Si Mo Si Si Mo Si Si Mo Si", "substrate_atoms": 144, "positions_from_the_learned_potential_A": [[-8.43, 6.19, 7.19], [-5.73, 9.8, 7.19], [-2.06, 11.21, 6.64], [-0.77, 7.61, 6.64], [-3.58, 10.28, 8.3], [-4.92, 13.88, 8.3], [-2.36, 8.22, 8.6], [-6.15, 4.62, 8.6], [-5.39, 8.08, 10.28], [-3.11, 11.69, 10.28], [-0.8, 10.3, 10.54], [-7.69, 6.69, 10.54], [-4.88, 11.36, 12.06], [-3.61, 7.75, 12.06], [-5.88, 6.38, 12.3], [-2.61, 9.99, 12.3], [-8.71, 6.38, 14.05], [-5.44, 9.99, 14.05], [-2.05, 11.36, 14.29], [-0.78, 7.75, 14.29], [-3.61, 10.29, 15.82], [-4.88, 13.9, 15.82], [-2.61, 8.05, 16.06], [-5.88, 4.44, 16.06], [-5.44, 8.05, 17.82], [-3.05, 11.66, 17.82], [-0.78, 10.29, 18.06], [-7.71, 6.68, 18.06], [-4.88, 11.36, 19.59], [-3.61, 7.75, 19.59], [-5.88, 6.38, 19.83], [-2.61, 9.99, 19.83], [-8.71, 6.38, 21.58], [-5.44, 9.99, 21.58], [-2.05, 11.36, 21.82], [-0.78, 7.75, 21.82], [-3.59, 10.36, 23.41], [-4.89, 13.87, 23.36], [-2.68, 8.14, 23.47], [-5.81, 4.49, 23.49], [-5.59, 8.01, 25.38], [-2.92, 11.57, 25.53], [-0.68, 10.5, 25.62], [-7.79, 6.68, 25.78], [-4.84, 11.58, 27.19], [-3.72, 7.9, 27.14], [-6.1, 6.63, 27.67], [-1.06, 8.96, 27.43], [2.89, 6.19, 7.19], [-0.07, 2.58, 7.19], [-7.72, 11.21, 6.64], [-6.43, 7.61, 6.64], [2.08, 3.06, 8.3], [0.74, 6.67, 8.3], [-8.02, 8.22, 8.6], [-6.15, 11.83, 8.6], [0.28, 0.87, 10.28], [2.55, 4.47, 10.28], [-6.46, 10.3, 10.54], [3.63, 6.69, 10.54], [0.78, 4.14, 12.06], [-9.27, 7.75, 12.06], [-5.88, 13.59, 12.3], [-8.27, 9.99, 12.3], [2.61, 6.38, 14.05], [0.22, 2.77, 14.05], [-7.71, 11.36, 14.29], [-6.44, 7.75, 14.29], [2.05, 3.07, 15.82], [0.78, 6.68, 15.82], [-8.27, 8.05, 16.06], [-5.88, 11.66, 16.06], [0.22, 0.84, 17.82], [2.61, 4.44, 17.82], [-6.44, 10.29, 18.06], [3.61, 6.68, 18.06], [0.78, 4.14, 19.59], [-9.27, 7.75, 19.59], [-5.88, 13.59, 19.83], [-8.27, 9.99, 19.83], [2.61, 6.38, 21.58], [0.22, 2.77, 21.58], [-7.71, 11.36, 21.82], [-6.44, 7.75, 21.82], [2.05, 3.01, 23.29], [0.77, 6.7, 23.33], [-8.29, 7.99, 23.65], [-5.86, 11.62, 23.62], [0.12, 0.76, 25.32], [2.83, 4.37, 25.13], [-6.35, 10.29, 25.72], [3.46, 6.67, 25.44], [0.92, 4.21, 26.79], [-9.46, 7.81, 27.21], [-6.24, 13.58, 27.2], [-8.33, 10.04, 27.23], [-2.77, 6.19, 7.19], [-0.07, 9.8, 7.19], [-2.06, 4.0, 6.64], [4.89, 7.61, 6.64], [-3.58, 3.06, 8.3], [-4.92, 6.67, 8.3], [3.31, 8.22, 8.6], [-0.49, 4.62, 8.6], [0.28, 8.08, 10.28], [-3.11, 4.47, 10.28], [-0.8, 3.09, 10.54], [-2.03, 6.69, 10.54], [-4.88, 4.14, 12.06], [2.05, 7.75, 12.06], [-0.22, 6.38, 12.3], [-2.61, 2.77, 12.3], [-3.05, 6.38, 14.05], [0.22, 9.99, 14.05], [-2.05, 4.14, 14.29], [-0.78, 0.53, 14.29], [-3.61, 3.07, 15.82], [-4.88, 6.68, 15.82], [3.05, 8.05, 16.06], [-0.22, 4.44, 16.06], [0.22, 8.05, 17.82], [-3.05, 4.44, 17.82], [-0.78, 3.07, 18.06], [-2.05, 6.68, 18.06], [-4.88, 4.14, 19.59], [2.05, 7.75, 19.59], [-0.22, 6.38, 19.83], [-2.61, 2.77, 19.83], [-3.05, 6.38, 21.58], [0.22, 9.99, 21.58], [-2.05, 4.14, 21.82], [-0.78, 0.53, 21.82], [-3.6, 3.14, 23.39], [-4.88, 6.74, 23.38], [3.01, 8.12, 23.5], [-0.18, 4.46, 23.52], [0.16, 8.14, 25.21], [-2.88, 4.51, 25.37], [-0.76, 3.04, 25.5], [-2.04, 6.85, 25.5], [-4.69, 4.42, 27.12], [1.88, 7.75, 26.92], [-0.89, 5.89, 27.39], [-2.2, 2.39, 27.41], [2.18, 6.77, 39.44], [-0.19, 7.24, 38.58], [1.83, 8.51, 37.67], [-0.5, 8.96, 36.71], [0.92, 7.02, 35.69], [2.98, 8.28, 34.72], [0.67, 8.74, 33.75], [2.1, 6.79, 32.77], [-0.25, 7.25, 31.8], [1.84, 8.49, 30.84], [-1.14, 5.78, 29.94], [0.83, 7.08, 29.0], [-1.59, 9.18, 39.44], [-3.96, 9.64, 38.58], [-1.94, 10.91, 37.67], [-4.27, 11.37, 36.71], [-2.85, 9.43, 35.69], [-0.79, 10.69, 34.72], [-3.11, 11.14, 33.76], [-1.69, 9.2, 32.78], [-4.03, 9.65, 31.77], [-1.92, 10.93, 30.81], [-4.96, 8.13, 29.88], [-2.92, 9.41, 29.03], [-2.85, 2.76, 39.44], [0.44, 10.44, 38.58], [-3.2, 4.5, 37.67], [-5.53, 4.95, 36.71], [-4.11, 3.01, 35.69], [-2.05, 4.27, 34.72], [-4.37, 4.73, 33.75], [-2.94, 2.79, 32.79], [0.38, 10.47, 31.78], [-3.2, 4.49, 30.8], [-0.52, 8.98, 29.93], [-4.17, 2.95, 28.98], [-5.36, 11.58, 39.44], [3.59, 4.83, 38.58], [-5.71, 13.32, 37.67], [3.28, 6.56, 36.71], [-6.62, 11.83, 35.69], [-4.57, 13.09, 34.72], [4.44, 6.33, 33.75], [-5.45, 11.6, 32.76], [3.53, 4.86, 31.76], [-5.71, 13.32, 30.79], [-8.68, 10.58, 29.91], [-6.72, 11.81, 29.02], [-6.62, 5.17, 39.44], [-3.33, 12.85, 38.58], [-6.97, 6.9, 37.67], [-9.3, 7.36, 36.71], [-7.88, 5.42, 35.69], [-5.83, 6.68, 34.72], [-8.14, 7.13, 33.76], [-6.71, 5.18, 32.77], [-3.4, 12.85, 31.76], [-6.98, 6.89, 30.83], [-4.29, 11.34, 29.81], [-7.97, 5.42, 29.02], [-2.22, 5.97, 39.44], [-4.59, 6.44, 38.58], [-2.57, 7.7, 37.67], [-4.9, 8.16, 36.71], [-3.48, 6.22, 35.69], [-1.42, 7.48, 34.72], [-3.74, 7.93, 33.75], [-2.32, 5.99, 32.78], [-4.66, 6.44, 31.75], [-2.58, 7.7, 30.83], [-5.54, 4.98, 29.78], [-3.43, 6.27, 28.95], [-10.4, 7.57, 39.44], [4.22, 8.04, 38.58], [0.58, 2.09, 37.67], [-1.76, 2.55, 36.71], [-0.33, 0.61, 35.69], [-9.6, 9.08, 34.72], [-0.59, 2.32, 33.75], [-10.48, 7.59, 32.77], [4.16, 8.04, 31.77], [0.59, 2.12, 30.85], [3.28, 6.57, 29.84], [-0.41, 0.72, 29.04], [-5.99, 8.37, 39.44], [-8.36, 8.84, 38.58], [-6.34, 10.11, 37.67], [-8.67, 10.56, 36.71], [-7.25, 8.62, 35.69], [-5.2, 9.88, 34.72], [-7.51, 10.34, 33.75], [-6.09, 8.39, 32.78], [-8.42, 8.86, 31.77], [-6.34, 10.09, 30.82], [-9.33, 7.38, 29.85], [-7.3, 8.65, 29.02], [1.56, 3.56, 39.44], [-0.81, 4.03, 38.58], [1.21, 5.3, 37.67], [-1.13, 5.75, 36.71], [0.29, 3.81, 35.69], [2.35, 5.07, 34.72], [0.04, 5.53, 33.76], [1.47, 3.59, 32.79], [-0.88, 4.06, 31.81], [1.22, 5.3, 30.78], [-1.78, 2.56, 29.95], [0.18, 3.81, 29.02]], "relaxed_positions_A": [[-8.43, 6.19, 7.19], [-5.73, 9.8, 7.19], [-2.06, 11.21, 6.64], [-0.77, 7.61, 6.64], [-3.58, 10.28, 8.3], [-4.92, 13.88, 8.3], [-2.36, 8.22, 8.6], [-6.15, 4.62, 8.6], [-5.39, 8.08, 10.28], [-3.11, 11.69, 10.28], [-0.8, 10.3, 10.54], [-7.69, 6.69, 10.54], [-4.88, 11.36, 12.06], [-3.61, 7.75, 12.06], [-5.88, 6.38, 12.3], [-2.61, 9.99, 12.3], [-8.71, 6.38, 14.05], [-5.44, 9.99, 14.05], [-2.05, 11.36, 14.29], [-0.78, 7.75, 14.29], [-3.61, 10.29, 15.82], [-4.88, 13.9, 15.82], [-2.61, 8.05, 16.06], [-5.88, 4.44, 16.06], [-5.44, 8.05, 17.82], [-3.05, 11.66, 17.82], [-0.78, 10.29, 18.06], [-7.71, 6.68, 18.06], [-4.88, 11.36, 19.59], [-3.61, 7.75, 19.59], [-5.88, 6.38, 19.83], [-2.61, 9.99, 19.83], [-8.71, 6.38, 21.58], [-5.44, 9.99, 21.58], [-2.05, 11.36, 21.82], [-0.78, 7.75, 21.82], [-3.61, 10.34, 23.39], [-4.9, 13.84, 23.33], [-2.68, 8.11, 23.49], [-5.83, 4.47, 23.52], [-5.6, 7.96, 25.41], [-2.95, 11.54, 25.53], [-0.69, 10.48, 25.65], [-7.81, 6.65, 25.76], [-4.91, 11.57, 27.21], [-3.67, 7.89, 27.09], [-6.09, 6.72, 27.74], [-1.07, 8.95, 27.48], [2.89, 6.19, 7.19], [-0.07, 2.58, 7.19], [-7.72, 11.21, 6.64], [-6.43, 7.61, 6.64], [2.08, 3.06, 8.3], [0.74, 6.67, 8.3], [-8.02, 8.22, 8.6], [-6.15, 11.83, 8.6], [0.28, 0.87, 10.28], [2.55, 4.47, 10.28], [-6.46, 10.3, 10.54], [3.63, 6.69, 10.54], [0.78, 4.14, 12.06], [-9.27, 7.75, 12.06], [-5.88, 13.59, 12.3], [-8.27, 9.99, 12.3], [2.61, 6.38, 14.05], [0.22, 2.77, 14.05], [-7.71, 11.36, 14.29], [-6.44, 7.75, 14.29], [2.05, 3.07, 15.82], [0.78, 6.68, 15.82], [-8.27, 8.05, 16.06], [-5.88, 11.66, 16.06], [0.22, 0.84, 17.82], [2.61, 4.44, 17.82], [-6.44, 10.29, 18.06], [3.61, 6.68, 18.06], [0.78, 4.14, 19.59], [-9.27, 7.75, 19.59], [-5.88, 13.59, 19.83], [-8.27, 9.99, 19.83], [2.61, 6.38, 21.58], [0.22, 2.77, 21.58], [-7.71, 11.36, 21.82], [-6.44, 7.75, 21.82], [2.05, 2.98, 23.27], [0.77, 6.68, 23.32], [-8.29, 7.96, 23.67], [-5.88, 11.59, 23.65], [0.09, 0.68, 25.32], [2.77, 4.29, 25.17], [-6.39, 10.25, 25.72], [3.43, 6.59, 25.43], [0.81, 4.13, 26.7], [-9.53, 7.77, 27.19], [-6.28, 13.6, 27.25], [-8.39, 10.02, 27.31], [-2.77, 6.19, 7.19], [-0.07, 9.8, 7.19], [-2.06, 4.0, 6.64], [4.89, 7.61, 6.64], [-3.58, 3.06, 8.3], [-4.92, 6.67, 8.3], [3.31, 8.22, 8.6], [-0.49, 4.62, 8.6], [0.28, 8.08, 10.28], [-3.11, 4.47, 10.28], [-0.8, 3.09, 10.54], [-2.03, 6.69, 10.54], [-4.88, 4.14, 12.06], [2.05, 7.75, 12.06], [-0.22, 6.38, 12.3], [-2.61, 2.77, 12.3], [-3.05, 6.38, 14.05], [0.22, 9.99, 14.05], [-2.05, 4.14, 14.29], [-0.78, 0.53, 14.29], [-3.61, 3.07, 15.82], [-4.88, 6.68, 15.82], [3.05, 8.05, 16.06], [-0.22, 4.44, 16.06], [0.22, 8.05, 17.82], [-3.05, 4.44, 17.82], [-0.78, 3.07, 18.06], [-2.05, 6.68, 18.06], [-4.88, 4.14, 19.59], [2.05, 7.75, 19.59], [-0.22, 6.38, 19.83], [-2.61, 2.77, 19.83], [-3.05, 6.38, 21.58], [0.22, 9.99, 21.58], [-2.05, 4.14, 21.82], [-0.78, 0.53, 21.82], [-3.61, 3.12, 23.36], [-4.9, 6.72, 23.38], [3.02, 8.1, 23.53], [-0.19, 4.45, 23.56], [0.13, 8.09, 25.23], [-2.91, 4.46, 25.37], [-0.85, 2.94, 25.45], [-2.06, 6.8, 25.48], [-4.72, 4.45, 27.12], [1.87, 7.71, 26.9], [-0.75, 5.94, 27.39], [-2.26, 2.39, 27.45], [2.25, 6.79, 39.51], [-0.12, 7.26, 38.65], [1.9, 8.52, 37.75], [-0.43, 8.98, 36.78], [0.99, 7.04, 35.76], [3.05, 8.3, 34.79], [0.72, 8.76, 33.81], [2.15, 6.81, 32.84], [-0.21, 7.27, 31.84], [1.87, 8.52, 30.9], [-1.12, 5.8, 29.95], [0.87, 7.09, 29.05], [-1.52, 9.2, 39.51], [-3.89, 9.66, 38.65], [-1.87, 10.93, 37.75], [-4.2, 11.39, 36.78], [-2.78, 9.45, 35.76], [-0.73, 10.71, 34.79], [-3.05, 11.16, 33.82], [-1.63, 9.22, 32.85], [-3.98, 9.66, 31.84], [-1.9, 10.92, 30.88], [-4.93, 8.17, 29.98], [-2.92, 9.42, 29.06], [-2.78, 2.78, 39.51], [0.51, 10.46, 38.65], [-3.13, 4.52, 37.75], [-5.46, 4.97, 36.78], [-4.04, 3.03, 35.76], [-1.98, 4.29, 34.79], [-4.31, 4.75, 33.82], [-2.89, 2.82, 32.85], [0.43, 10.49, 31.83], [-3.17, 4.53, 30.85], [-0.5, 9.0, 29.98], [-4.17, 2.98, 29.02], [-5.3, 11.6, 39.51], [3.66, 4.85, 38.65], [-5.65, 13.33, 37.75], [3.34, 6.58, 36.78], [-6.56, 11.85, 35.76], [-4.5, 13.11, 34.79], [4.5, 6.35, 33.82], [-5.39, 11.62, 32.81], [3.57, 4.88, 31.83], [-5.67, 13.35, 30.84], [-8.65, 10.59, 29.99], [-6.71, 11.83, 29.08], [-6.55, 5.19, 39.51], [-3.26, 12.87, 38.65], [-6.9, 6.92, 37.75], [-9.24, 7.38, 36.78], [-7.81, 5.44, 35.76], [-5.76, 6.7, 34.79], [-8.09, 7.15, 33.82], [-6.66, 5.2, 32.82], [-3.37, 12.88, 31.81], [-6.95, 6.94, 30.92], [-4.28, 11.33, 29.85], [-7.96, 5.45, 29.16], [-2.15, 5.99, 39.51], [-4.52, 6.45, 38.65], [-2.5, 7.72, 37.75], [-4.83, 8.18, 36.78], [-3.41, 6.24, 35.76], [-1.35, 7.5, 34.79], [-3.68, 7.95, 33.82], [-2.27, 6.01, 32.84], [-4.62, 6.46, 31.82], [-2.55, 7.72, 30.88], [-5.54, 5.01, 29.83], [-3.42, 6.35, 28.97], [-10.33, 7.59, 39.51], [4.29, 8.06, 38.65], [0.64, 2.11, 37.75], [-1.69, 2.57, 36.78], [-0.27, 0.63, 35.76], [-9.53, 9.1, 34.79], [-0.53, 2.34, 33.81], [-10.43, 7.61, 32.84], [4.2, 8.07, 31.83], [0.61, 2.15, 30.89], [3.3, 6.61, 29.92], [-0.41, 0.75, 29.07], [-5.92, 8.39, 39.51], [-8.29, 8.86, 38.65], [-6.28, 10.13, 37.75], [-8.61, 10.58, 36.78], [-7.19, 8.64, 35.76], [-5.13, 9.9, 34.79], [-7.45, 10.36, 33.82], [-6.03, 8.41, 32.86], [-8.39, 8.88, 31.85], [-6.31, 10.11, 30.89], [-9.32, 7.42, 29.9], [-7.27, 8.66, 29.1], [1.62, 3.58, 39.51], [-0.75, 4.05, 38.65], [1.27, 5.32, 37.75], [-1.06, 5.77, 36.78], [0.36, 3.83, 35.76], [2.42, 5.09, 34.79], [0.09, 5.55, 33.81], [1.52, 3.61, 32.86], [-0.83, 4.09, 31.84], [1.25, 5.32, 30.83], [-1.76, 2.6, 29.99], [0.24, 3.82, 29.02]], "largest_force_eV_per_A": 0.044}, "notes_on_the_results": {"warnings": ["The joined cell has rearranged, moving an atom of Zn in ZnAs by 1.9 Å, and another search could end elsewhere.", "The comparison with measurements had no search of the whole zone, and took every spin–orbit shift from r²SCAN, so it doesn't test how the edges of ZnAs are found here."]}, "run_times": ["structure search with the learned potential PET-MAD and D3 (252 atoms): 536 s on 16 vCPUs (AMD EPYC).", "r²SCAN+rVV10 potentials and edges of a bulk crystal in our DFT code (16 atoms): 7 s on 16 vCPUs (AMD EPYC).", "HSE06 band edges of a bulk crystal in our DFT code (16 atoms): 13 s on 16 vCPUs (AMD EPYC).", "r²SCAN+rVV10 relaxation of a slab in our DFT code, 3 runs (108 to 252 atoms): 85 to 1,257 s each on 16 vCPUs (Intel Xeon).", "r²SCAN+rVV10 single point of a slab in our DFT code (252 atoms): 583 s on 60 vCPUs (Intel Xeon).", "r²SCAN+rVV10 single point of a slab in our DFT code, 2 runs (108 to 144 atoms): 138 to 644 s each on 16 vCPUs (Intel Xeon).", "HSE06 band edges of ZnAs, at listed points and over the zone, in our DFT code (16 atoms): 15 s on 16 vCPUs (AMD EPYC)."]}